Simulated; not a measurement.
{"formula": "TlCmS2", "space_group": "R-3m", "property": "magnetic ground state among collinear orders", "method": {"name": "r²SCAN+rVV10", "program": "dft", "known_error": "On compounds of Ce, Yb and the actinides in our tests, it told rightly whether a magnet has a net moment or is an antiferromagnet in 29 of 41, and gave moments to 30 of 43 that have no magnetic order."}, "notes": ["The moments are spins alone, and a site's is that within a sphere whose radius is about 0.4 of its atom's shortest bond.", "The values with spin–orbit coupling rest on a further run, with no atom moved and the spins started along c. All the others leave it out.", "Nearly all the compounds of Cm from which the hull is built are copies of like elements' compounds, so a missing competing phase is likelier than usual.", "The gap in r²SCAN+rVV10 is typically 20 to 30% too narrow, by our tests.", "With spin–orbit coupling a gap in r²SCAN+rVV10 is usually too narrow, so it needn't be nearer the real one than the gap without."], "caution": "Some of these results are doubtful; see the notes after them.", "structure": {"cell": {"a": 4.078, "c": 22.317}, "sites": [["Tl", "3a", 0, 0, 0], ["Cm", "3b", 0, 0, 0.5], ["S", "6c", 0, 0, 0.2345]], "relaxed_in": "r²SCAN+rVV10", "starting_structure": "a guess, made by putting other elements into another crystal's structure, with its cell estimated from like compounds, by learned potentials and a fit to DFT's volumes"}, "values": {"magnetic_order": "antiferromagnetic", "kind_of_order_is_decided_in_this_method": true, "net_moment_μB_per_formula_unit": 0.0, "site_moments_μB": {"Cm": [6.68, -6.68]}, "with_spin_orbit": {"sizes_of_spin_moments_μB": {"Cm": 6.51}}, "without_it_on_the_same_k_points": {"sizes_of_spin_moments_μB": {"Cm": 6.68}}, "list_of_orders": [{"order": "the ground state's order (spins opposed in 2/3 of the Cm–Cm pairs at 4.08 Å, 2/3 at 7.06 Å and 1/3 at 7.81 Å)", "energy_meV_per_magnetic_atom": -13.4}, {"order": "spins opposed in 2/3 of the Cm–Cm pairs at 4.08 Å, 1/3 at 7.06 Å and 1/3 at 7.81 Å", "energy_meV_per_magnetic_atom": -12.9}, {"order": "spins opposed in 2/3 of the Cm–Cm pairs at 4.08 Å, 2/3 at 7.06 Å and 2/3 at 7.81 Å", "energy_meV_per_magnetic_atom": -12.5}, {"order": "spins opposed in none of the Cm–Cm pairs at 4.08 Å, none at 7.06 Å and all at 7.81 Å", "energy_meV_per_magnetic_atom": -0.3}, {"order": "parallel spins", "energy_meV_per_magnetic_atom": 0}]}, "ground_state": {"method": "r²SCAN+rVV10", "program": "dft", "energy_above_hull_meV_per_atom": 0}, "notes_on_the_results": {"notes": ["By their coarse meshes of k-points, the list's energies can be several meV off.", "Spins are opposed in 2/3 of the Cm–Cm pairs at 4.08 Å. The spins form alternating (101) layers, 3.5 Å apart.", "This is the lowest state found from five collinear starts. The list's distances and energies, per Cm, are from rougher runs with fewer k-points, on the structure relaxed from parallel spins. With the two compared states relaxed and with the full k-points, this state lies 12.8 meV per Cm below parallel spins. In rougher runs, whose k-points may differ, another magnetic order lies only 0.8 meV per Cm above the one that is given, and has a gap in r²SCAN+rVV10 that is about 0.4 eV wider.", "By our own fit to the orders' energies, the Cm–Cm pairs at 4.08 Å favour opposed spins, yet this order has 1/3 of them parallel. So a non-collinear order, which this search leaves out, may be lower."]}}